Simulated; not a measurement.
{"formula": "ScSbO3", "space_group": "C2/c", "property": "band gap", "method": {"name": "HSE06, without phonons or spin–orbit coupling, but for the values that name the coupling", "program": "dft", "known_error": "In our tests on crystals other than halides to which it gave 4 to 6 eV, HSE06 missed 14 measured band gaps by 0.4 eV on average, nearly always too narrow, and 28 edges of absorption by as much, either way."}, "notes": ["The change that spin–orbit coupling makes to the gap is from HSE06 made self-consistent with it.", "Coordinates of k are in the reciprocal axes of the conventional cell."], "structure": {"cell": {"a": 9.857, "b": 5.871, "c": 10.071, "beta": 106.9}, "sites": [["Sc", "4c", 0.25, 0.25, 0], ["Sc", "4e", 0, 0.2416, 0.25], ["Sb", "8f", 0.1418, 0.3444, 0.645], ["O", "8f", 0.0872, 0.328, 0.0904], ["O", "8f", 0.1468, 0.4614, 0.8331], ["O", "8f", 0.1662, 0.0404, 0.3636]], "relaxed_in": "r²SCAN", "starting_structure": "a guess, made by putting other elements into another crystal's structure, and relaxing or resizing it with learned potentials"}, "values": {"band_gap_eV": 4.12, "gap_type": "indirect", "valence_top_at": "zone-boundary point k = (0.5, 0.5, −0.5)", "conduction_bottom_at": "zone-boundary point k = (1, 0, 0)", "least_direct_gap_eV": 4.19, "least_direct_gap_at": "zone-boundary point k = (1, 0, 0)", "band_gap_with_spin_orbit_eV": 4.1, "least_direct_gap_with_spin_orbit_eV": 4.17}, "ground_state": {"method": "r²SCAN", "program": "dft", "energy_above_hull_meV_per_atom": 74, "band_gap_eV": 3.39, "band_gap_with_spin_orbit_eV": 3.37, "magnetic_order": "none"}, "run_times": {"this_property": ["HSE06 single point with band energies, 2 runs (20 atoms): 14 s (15 k-points, bands at 2 k-points) and 21 s (24 k-points, bands at 4 k-points) on 16 vCPUs (AMD EPYC).", "HSE06+SOC single point with band energies (20 atoms, 15 k-points, bands at 2 k-points): 56 s on 32 vCPUs (AMD EPYC).", "Together these used 39 vCPU-minutes."]}}